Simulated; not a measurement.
{"series": "Thermal ALD from Ni(tmeda)Cl2 and SiH3Cl", "what_changes": "the film or its face", "about": "These values are gathered from the members' own records, and the series may have further members that aren't given here. A pair of members is compared in the methods that have both. The methods disagree on it if two put it in opposite orders, each by more than any stated margin, and it's otherwise too close to tell if one is within that margin. Signs are counted likewise. A percentage is null where the mean size is within the margin. Agreement between methods doesn't show that they're right.", "quantities": [{"quantity": "the lowest temperature at which the film grows, limited or not, in K", "methods_and_checks": ["Our own mean-field simulations of thermal ALD on one face of the film, every 25 °C from 50 to 650 °C, with rate constants from plane-wave DFT: rev-vdW-DF2's structures and vibrations, and each functional's single points. Doses are 10 Pa of the precursor for 2 s and 100 Pa of each co-reactant for 10 s. optB88-vdW is close kin to rev-vdW-DF2, and RPBE has no dispersion, which can give a molecule a false barrier to landing. The model has only the film's own surface and buries free carbon only where a quantity says so, so it can miss the decomposition that ends a real window. It assumes that by-products never return, so that an uphill cycle can run, that a dose of Si or B limits itself, and that just one layer of a compound film can react in a cycle, and mixes freely. It also assumes that H and a co-reactant's own species don't crowd the precursor's, though in DFT's layers they do. Many windows rest on that, so a note gives rev-vdW-DF2's value with shared crowding where it differs. Each cycle has its own list of steps, whose choice can change a carbon-bearing precursor's growth hundreds of times, and decide whether there is any. A full layer can jam, since a step's products need their whole size in it, which can give a false lack of growth. Growth can be very sensitive to those sizes: making one residue 7% smaller cut one cycle's a hundredfold, and giving fragments that differ only in H their own sizes, in place of one, moved some onsets by over 200 K, in several functionals alike. Growth counts as the film's where it's near its composition, the precursor doesn't go on depositing with its residues, and no one foreign solid stays favoured, with over one atom a nm² of its foreign elements on the face, through all the doses (in unlimited growth, the precursor's) of the last cycle, or of most of the last ones where they swing. One usually is after some dose, so a real film may be impure. Growth doesn't count as self-limited where a longer dose of the precursor, or of a co-reactant with Al or Zn, was found to raise the deposit steeply, to several layers. All four functionals put every checked deposition from a halide, a carbonyl or RuO4 too far uphill, by about half of its enthalpy's mean size, so a lack of growth, or etching, may be false even where they agree. This model missed our pass mark against published processes (70% of each outcome right, and temperatures within 50 K, better than guessing their median and 75% in order). So did an earlier version, whose cases guided its changes. It ran at its own doses, on flat faces, and is fitted to no case, but wasn't built blind to any. Growth counted, self-limited or not, at any temperature that the paper tried, unless one foreign solid stayed favoured. The figures are rev-vdW-DF2's. Its new cases are too few for a pass. Of 6 processes that grew the metal, it grew it in 3, but all of those are just old cases with one more dose. In 6 that grew an oxide or a nitride, it grew no metal, but nothing else either. For 7 precursors, its temperatures of decomposition were a mean 219 K from the published ones (42% of the absolute temperature; +162 K with its sign), or 120 K (23%; +40 K) if their carbon can become graphite, against 85 K for guessing their median. Many of the published ones are only upper bounds, and one is disputed. On the old cases, which are no test of the changes, it grew the metal in 19 of the 24 that did (RPBE in 4, and rev-vdW-DF2 in 2 if every adsorbate crowds every other), and wrongly in 3 of the 11 that didn't. It was off by 78 K (16%; +58 K) in 18 lowest reported temperatures of growth, against 47 K for guessing, and by 267 K (50%; +255 K) in 8 of decomposition, or 126 K (24%; +37 K) with graphite, against 86 K. Temperatures outside 50 to 650 °C count as those ends, and without graphite 9 of the 15 precursors didn't decompose below 650 °C. Most of the processes that grew the metal burn the ligands of Ru, Rh or Ir, and none confirms the model's growth from a chloride, or of a silicide or an aluminide. The model also missed our pass mark on published processes for Co, Cu, Ni, Pt, W and four nitrides, with no silicide or aluminide among them. They were listed beforehand, but the model was then changed after runs on closely related cycles, and a few weren't calculated. In rev-vdW-DF2 it grew the metal in 13 of 15 that did (7 if every adsorbate crowds every other, and 4 in RPBE), though two of those were only a Cu precursor's own decomposition. The count stayed at 13 until more of nitrogen's steps were added, which made it 14, but that came after these results had been seen, so the gain is no test. It grew the metal in just 2 of 12 more that had been set aside as poorer tests. It grew a conducting nitride in 2 of 10 that did, and only from 450 °C. Of 28 that gave an oxide, another nitride or nothing, it wrongly grew the conductor in 11 (4 with that crowding), and nothing in 14. With O₂ or O₃ as the only co-reactant, all 12 processes of Co, Cu, Ni and W really gave oxides, but it gave the metal in 7. It was off by a mean 122 K (23% of the absolute temperature; +89 K with its sign) in 11 lowest reported temperatures of growth, most of all on the nitrides, against 79 K for guessing their median. In 11 temperatures of decomposition, many only bounds and none on Cu or Ni, it was off by 264 K (51%; +264 K), or 135 K (26%; +84 K) with graphite, against 66 K. Those figures count as 650 °C the 2 that didn't grow below that, and the 7 that didn't decompose (1 with graphite)."], "members": [{"member": "NiSi(010)", "note": "None up to 923 K in rev-vdW-DF2, r²SCAN+rVV10 and optB88-vdW. At 175 and 250 °C in RPBE the deposit's ratio of Si to Ni is over an eighth off 1, so some or all of it is another silicide or the metal, though it counts as NiSi. Any metal from the precursor by itself grows at this compound face's rates, though it would soon cover the face, so such growth may be false. The precursor's carbon has no sink in the model's main runs, so any that stays shuts the face, and limits the growth by assumption. A lack of deposition by the precursor alone, or a window's upper end, is therefore no sign that it's stable. Only bare C atoms and chains become graphite, so any other fragments can jam the face, and delay that by over 100 K. Each functional takes free Ni(tmeda)Cl2 at its own lowest spin, with 0 unpaired electrons in rev-vdW-DF2, but 2 in r²SCAN+rVV10 and 2 in RPBE. On the face they all began from rev-vdW-DF2's spin, so one that favours another may bind it too weakly, by up to several tenths of an eV. In rev-vdW-DF2 at 50 to 400 °C a dose converts or removes nearly all of the main solid in the one layer within reach, so with a deeper reach it might go on. Near or below the simulated amounts of Ni*, DFT's layers rebuild the face or react, so their saturation is unsure, and a real face may go on reacting.", "RPBE": 448.0}, {"member": "NiSi(111)", "note": "None up to 923 K in RPBE. With shared crowding, 898 K. Any metal from the precursor by itself grows at this compound face's rates, though it would soon cover the face, so such growth may be false. The precursor's carbon has no sink in the model's main runs, so any that stays shuts the face, and limits the growth by assumption. A lack of deposition by the precursor alone, or a window's upper end, is therefore no sign that it's stable. In the other limit, if its carbon can also become graphite with no barrier, which may be too easy, the precursor alone first goes on depositing at 650 °C in rev-vdW-DF2. Only bare C atoms and chains become graphite, so any other fragments can jam the face, and delay that by over 100 K. Each functional takes free Ni(tmeda)Cl2 at its own lowest spin, with 0 unpaired electrons in rev-vdW-DF2, but 2 in r²SCAN+rVV10 and 2 in RPBE. On the face they all began from rev-vdW-DF2's spin, so one that favours another may bind it too weakly, by up to several tenths of an eV. At 200 °C in rev-vdW-DF2; 225 °C in optB88-vdW the cycles don't settle, but swing, and their mean is given. Such swings need the model's uniform layer, and may not be real. In rev-vdW-DF2 at 300 to 400 °C a dose converts or removes nearly all of the main solid in the one layer within reach, so with a deeper reach it might go on.", "rev-vdW-DF2": 573.0, "r²SCAN+rVV10": 648.0, "optB88-vdW": 573.0}, {"member": "NiSi₂(111)", "note": "None up to 923 K in RPBE. With shared crowding, 673 K. Any metal from the precursor by itself grows at this compound face's rates, though it would soon cover the face, so such growth may be false. The precursor's carbon has no sink in the model's main runs, so any that stays shuts the face, and limits the growth by assumption. A lack of deposition by the precursor alone, or a window's upper end, is therefore no sign that it's stable. In the other limit, if its carbon can also become graphite with no barrier, which may be too easy, the precursor alone first goes on depositing at 575 °C in rev-vdW-DF2. Only bare C atoms and chains become graphite, so any other fragments can jam the face, and delay that by over 100 K. Each functional takes free Ni(tmeda)Cl2 at its own lowest spin, with 0 unpaired electrons in rev-vdW-DF2, but 2 in r²SCAN+rVV10 and 2 in RPBE. On the face they all began from rev-vdW-DF2's spin, so one that favours another may bind it too weakly, by up to several tenths of an eV. In rev-vdW-DF2 at 200 to 400 °C a dose converts or removes nearly all of the main solid in the one layer within reach, so with a deeper reach it might go on. Near or below the simulated amounts of Ni* and Cl*, DFT's layers rebuild the face or react, so their saturation is unsure, and a real face may go on reacting.", "r²SCAN+rVV10": 598.0}, {"member": "δ-Ni₂Si(100)", "note": "None up to 923 K in rev-vdW-DF2, r²SCAN+rVV10, optB88-vdW and RPBE. With shared crowding, 348 K. Any metal from the precursor by itself grows at this compound face's rates, though it would soon cover the face, so such growth may be false. The precursor's carbon has no sink in the model's main runs, so any that stays shuts the face, and limits the growth by assumption. A lack of deposition by the precursor alone, or a window's upper end, is therefore no sign that it's stable. In the other limit, if its carbon can also become graphite with no barrier, which may be too easy, the precursor alone first goes on depositing at 350 °C in rev-vdW-DF2. Only bare C atoms and chains become graphite, so any other fragments can jam the face, and delay that by over 100 K. NiCl2 leaves as fast as its vapour pressure in the model allows at 350 to 375 °C in r²SCAN+rVV10. That rate is an upper bound, and the pressure can be several powers of ten off, so any etching, onset or end of growth there is unsure. Each functional takes free Ni(tmeda)Cl2 at its own lowest spin, with 0 unpaired electrons in rev-vdW-DF2, but 2 in r²SCAN+rVV10 and 2 in RPBE. On the face they all began from rev-vdW-DF2's spin, so one that favours another may bind it too weakly, by up to several tenths of an eV. In rev-vdW-DF2 at 50 to 400 °C a dose converts or removes nearly all of the main solid in the one layer within reach, so with a deeper reach it might go on. Near or below the simulated amounts of Si*, DFT's layers rebuild the face or react, so their saturation is unsure, and a real face may go on reacting."}]}, {"quantity": "the lowest temperature at which the precursor by itself goes on depositing its metal, or a carbide, nitride, oxide or phosphide of it, in K", "methods_and_checks": ["Our own mean-field simulations of thermal ALD on one face of the film, every 25 °C from 50 to 650 °C, with rate constants from plane-wave DFT: rev-vdW-DF2's structures and vibrations, and each functional's single points. Doses are 10 Pa of the precursor for 2 s and 100 Pa of each co-reactant for 10 s. optB88-vdW is close kin to rev-vdW-DF2, and RPBE has no dispersion, which can give a molecule a false barrier to landing. The model has only the film's own surface and buries free carbon only where a quantity says so, so it can miss the decomposition that ends a real window. It assumes that by-products never return, so that an uphill cycle can run, that a dose of Si or B limits itself, and that just one layer of a compound film can react in a cycle, and mixes freely. It also assumes that H and a co-reactant's own species don't crowd the precursor's, though in DFT's layers they do. Many windows rest on that, so a note gives rev-vdW-DF2's value with shared crowding where it differs. Each cycle has its own list of steps, whose choice can change a carbon-bearing precursor's growth hundreds of times, and decide whether there is any. A full layer can jam, since a step's products need their whole size in it, which can give a false lack of growth. Growth can be very sensitive to those sizes: making one residue 7% smaller cut one cycle's a hundredfold, and giving fragments that differ only in H their own sizes, in place of one, moved some onsets by over 200 K, in several functionals alike. Growth counts as the film's where it's near its composition, the precursor doesn't go on depositing with its residues, and no one foreign solid stays favoured, with over one atom a nm² of its foreign elements on the face, through all the doses (in unlimited growth, the precursor's) of the last cycle, or of most of the last ones where they swing. One usually is after some dose, so a real film may be impure. Growth doesn't count as self-limited where a longer dose of the precursor, or of a co-reactant with Al or Zn, was found to raise the deposit steeply, to several layers. All four functionals put every checked deposition from a halide, a carbonyl or RuO4 too far uphill, by about half of its enthalpy's mean size, so a lack of growth, or etching, may be false even where they agree. This model missed our pass mark against published processes (70% of each outcome right, and temperatures within 50 K, better than guessing their median and 75% in order). So did an earlier version, whose cases guided its changes. It ran at its own doses, on flat faces, and is fitted to no case, but wasn't built blind to any. Growth counted, self-limited or not, at any temperature that the paper tried, unless one foreign solid stayed favoured. The figures are rev-vdW-DF2's. Its new cases are too few for a pass. Of 6 processes that grew the metal, it grew it in 3, but all of those are just old cases with one more dose. In 6 that grew an oxide or a nitride, it grew no metal, but nothing else either. For 7 precursors, its temperatures of decomposition were a mean 219 K from the published ones (42% of the absolute temperature; +162 K with its sign), or 120 K (23%; +40 K) if their carbon can become graphite, against 85 K for guessing their median. Many of the published ones are only upper bounds, and one is disputed. On the old cases, which are no test of the changes, it grew the metal in 19 of the 24 that did (RPBE in 4, and rev-vdW-DF2 in 2 if every adsorbate crowds every other), and wrongly in 3 of the 11 that didn't. It was off by 78 K (16%; +58 K) in 18 lowest reported temperatures of growth, against 47 K for guessing, and by 267 K (50%; +255 K) in 8 of decomposition, or 126 K (24%; +37 K) with graphite, against 86 K. Temperatures outside 50 to 650 °C count as those ends, and without graphite 9 of the 15 precursors didn't decompose below 650 °C. Most of the processes that grew the metal burn the ligands of Ru, Rh or Ir, and none confirms the model's growth from a chloride, or of a silicide or an aluminide. The model also missed our pass mark on published processes for Co, Cu, Ni, Pt, W and four nitrides, with no silicide or aluminide among them. They were listed beforehand, but the model was then changed after runs on closely related cycles, and a few weren't calculated. In rev-vdW-DF2 it grew the metal in 13 of 15 that did (7 if every adsorbate crowds every other, and 4 in RPBE), though two of those were only a Cu precursor's own decomposition. The count stayed at 13 until more of nitrogen's steps were added, which made it 14, but that came after these results had been seen, so the gain is no test. It grew the metal in just 2 of 12 more that had been set aside as poorer tests. It grew a conducting nitride in 2 of 10 that did, and only from 450 °C. Of 28 that gave an oxide, another nitride or nothing, it wrongly grew the conductor in 11 (4 with that crowding), and nothing in 14. With O₂ or O₃ as the only co-reactant, all 12 processes of Co, Cu, Ni and W really gave oxides, but it gave the metal in 7. It was off by a mean 122 K (23% of the absolute temperature; +89 K with its sign) in 11 lowest reported temperatures of growth, most of all on the nitrides, against 79 K for guessing their median. In 11 temperatures of decomposition, many only bounds and none on Cu or Ni, it was off by 264 K (51%; +264 K), or 135 K (26%; +84 K) with graphite, against 66 K. Those figures count as 650 °C the 2 that didn't grow below that, and the 7 that didn't decompose (1 with graphite)."], "members": [{"member": "NiSi(010)", "note": "Any metal from the precursor by itself grows at this compound face's rates, though it would soon cover the face, so such growth may be false. The precursor's carbon has no sink in the model's main runs, so any that stays shuts the face, and limits the growth by assumption. A lack of deposition by the precursor alone, or a window's upper end, is therefore no sign that it's stable. Only bare C atoms and chains become graphite, so any other fragments can jam the face, and delay that by over 100 K. Each functional takes free Ni(tmeda)Cl2 at its own lowest spin, with 0 unpaired electrons in rev-vdW-DF2, but 2 in r²SCAN+rVV10 and 2 in RPBE. On the face they all began from rev-vdW-DF2's spin, so one that favours another may bind it too weakly, by up to several tenths of an eV. Near or below the simulated amounts of Ni*, DFT's layers rebuild the face or react, so their saturation is unsure, and a real face may go on reacting."}, {"member": "NiSi(111)", "note": "No temperature can be given in r²SCAN+rVV10 and RPBE. With shared crowding, 898 K. Any metal from the precursor by itself grows at this compound face's rates, though it would soon cover the face, so such growth may be false. The precursor's carbon has no sink in the model's main runs, so any that stays shuts the face, and limits the growth by assumption. A lack of deposition by the precursor alone, or a window's upper end, is therefore no sign that it's stable. In the other limit, if its carbon can also become graphite with no barrier, which may be too easy, the precursor alone first goes on depositing at 650 °C in rev-vdW-DF2. Only bare C atoms and chains become graphite, so any other fragments can jam the face, and delay that by over 100 K. Each functional takes free Ni(tmeda)Cl2 at its own lowest spin, with 0 unpaired electrons in rev-vdW-DF2, but 2 in r²SCAN+rVV10 and 2 in RPBE. On the face they all began from rev-vdW-DF2's spin, so one that favours another may bind it too weakly, by up to several tenths of an eV.", "rev-vdW-DF2": 923.0, "optB88-vdW": 873.0}, {"member": "NiSi₂(111)", "note": "With shared crowding, 898 K. Any metal from the precursor by itself grows at this compound face's rates, though it would soon cover the face, so such growth may be false. The precursor's carbon has no sink in the model's main runs, so any that stays shuts the face, and limits the growth by assumption. A lack of deposition by the precursor alone, or a window's upper end, is therefore no sign that it's stable. In the other limit, if its carbon can also become graphite with no barrier, which may be too easy, the precursor alone first goes on depositing at 575 °C in rev-vdW-DF2. Only bare C atoms and chains become graphite, so any other fragments can jam the face, and delay that by over 100 K. Each functional takes free Ni(tmeda)Cl2 at its own lowest spin, with 0 unpaired electrons in rev-vdW-DF2, but 2 in r²SCAN+rVV10 and 2 in RPBE. On the face they all began from rev-vdW-DF2's spin, so one that favours another may bind it too weakly, by up to several tenths of an eV. Near or below the simulated amounts of Ni* and Cl*, DFT's layers rebuild the face or react, so their saturation is unsure, and a real face may go on reacting.", "rev-vdW-DF2": 848.0, "r²SCAN+rVV10": 848.0, "optB88-vdW": 848.0, "RPBE": 723.0}, {"member": "δ-Ni₂Si(100)", "note": "With shared crowding, 673 K. Any metal from the precursor by itself grows at this compound face's rates, though it would soon cover the face, so such growth may be false. The precursor's carbon has no sink in the model's main runs, so any that stays shuts the face, and limits the growth by assumption. A lack of deposition by the precursor alone, or a window's upper end, is therefore no sign that it's stable. In the other limit, if its carbon can also become graphite with no barrier, which may be too easy, the precursor alone first goes on depositing at 350 °C in rev-vdW-DF2. Only bare C atoms and chains become graphite, so any other fragments can jam the face, and delay that by over 100 K. NiCl2 leaves as fast as its vapour pressure in the model allows at 350 to 375 °C in r²SCAN+rVV10. That rate is an upper bound, and the pressure can be several powers of ten off, so any etching, onset or end of growth there is unsure. Each functional takes free Ni(tmeda)Cl2 at its own lowest spin, with 0 unpaired electrons in rev-vdW-DF2, but 2 in r²SCAN+rVV10 and 2 in RPBE. On the face they all began from rev-vdW-DF2's spin, so one that favours another may bind it too weakly, by up to several tenths of an eV.", "rev-vdW-DF2": 623.0, "r²SCAN+rVV10": 723.0, "optB88-vdW": 673.0, "RPBE": 848.0}]}, {"quantity": "the lowest temperature at which one dose of the precursor by itself leaves a C atom a nm² in broken ligands, in K", "methods_and_checks": ["Our own mean-field simulations of thermal ALD on one face of the film, every 25 °C from 50 to 650 °C, with rate constants from plane-wave DFT: rev-vdW-DF2's structures and vibrations, and each functional's single points. Doses are 10 Pa of the precursor for 2 s and 100 Pa of each co-reactant for 10 s. optB88-vdW is close kin to rev-vdW-DF2, and RPBE has no dispersion, which can give a molecule a false barrier to landing. The model has only the film's own surface and buries free carbon only where a quantity says so, so it can miss the decomposition that ends a real window. It assumes that by-products never return, so that an uphill cycle can run, that a dose of Si or B limits itself, and that just one layer of a compound film can react in a cycle, and mixes freely. It also assumes that H and a co-reactant's own species don't crowd the precursor's, though in DFT's layers they do. Many windows rest on that, so a note gives rev-vdW-DF2's value with shared crowding where it differs. Each cycle has its own list of steps, whose choice can change a carbon-bearing precursor's growth hundreds of times, and decide whether there is any. A full layer can jam, since a step's products need their whole size in it, which can give a false lack of growth. Growth can be very sensitive to those sizes: making one residue 7% smaller cut one cycle's a hundredfold, and giving fragments that differ only in H their own sizes, in place of one, moved some onsets by over 200 K, in several functionals alike. Growth counts as the film's where it's near its composition, the precursor doesn't go on depositing with its residues, and no one foreign solid stays favoured, with over one atom a nm² of its foreign elements on the face, through all the doses (in unlimited growth, the precursor's) of the last cycle, or of most of the last ones where they swing. One usually is after some dose, so a real film may be impure. Growth doesn't count as self-limited where a longer dose of the precursor, or of a co-reactant with Al or Zn, was found to raise the deposit steeply, to several layers. All four functionals put every checked deposition from a halide, a carbonyl or RuO4 too far uphill, by about half of its enthalpy's mean size, so a lack of growth, or etching, may be false even where they agree. This model missed our pass mark against published processes (70% of each outcome right, and temperatures within 50 K, better than guessing their median and 75% in order). So did an earlier version, whose cases guided its changes. It ran at its own doses, on flat faces, and is fitted to no case, but wasn't built blind to any. Growth counted, self-limited or not, at any temperature that the paper tried, unless one foreign solid stayed favoured. The figures are rev-vdW-DF2's. Its new cases are too few for a pass. Of 6 processes that grew the metal, it grew it in 3, but all of those are just old cases with one more dose. In 6 that grew an oxide or a nitride, it grew no metal, but nothing else either. For 7 precursors, its temperatures of decomposition were a mean 219 K from the published ones (42% of the absolute temperature; +162 K with its sign), or 120 K (23%; +40 K) if their carbon can become graphite, against 85 K for guessing their median. Many of the published ones are only upper bounds, and one is disputed. On the old cases, which are no test of the changes, it grew the metal in 19 of the 24 that did (RPBE in 4, and rev-vdW-DF2 in 2 if every adsorbate crowds every other), and wrongly in 3 of the 11 that didn't. It was off by 78 K (16%; +58 K) in 18 lowest reported temperatures of growth, against 47 K for guessing, and by 267 K (50%; +255 K) in 8 of decomposition, or 126 K (24%; +37 K) with graphite, against 86 K. Temperatures outside 50 to 650 °C count as those ends, and without graphite 9 of the 15 precursors didn't decompose below 650 °C. Most of the processes that grew the metal burn the ligands of Ru, Rh or Ir, and none confirms the model's growth from a chloride, or of a silicide or an aluminide. The model also missed our pass mark on published processes for Co, Cu, Ni, Pt, W and four nitrides, with no silicide or aluminide among them. They were listed beforehand, but the model was then changed after runs on closely related cycles, and a few weren't calculated. In rev-vdW-DF2 it grew the metal in 13 of 15 that did (7 if every adsorbate crowds every other, and 4 in RPBE), though two of those were only a Cu precursor's own decomposition. The count stayed at 13 until more of nitrogen's steps were added, which made it 14, but that came after these results had been seen, so the gain is no test. It grew the metal in just 2 of 12 more that had been set aside as poorer tests. It grew a conducting nitride in 2 of 10 that did, and only from 450 °C. Of 28 that gave an oxide, another nitride or nothing, it wrongly grew the conductor in 11 (4 with that crowding), and nothing in 14. With O₂ or O₃ as the only co-reactant, all 12 processes of Co, Cu, Ni and W really gave oxides, but it gave the metal in 7. It was off by a mean 122 K (23% of the absolute temperature; +89 K with its sign) in 11 lowest reported temperatures of growth, most of all on the nitrides, against 79 K for guessing their median. In 11 temperatures of decomposition, many only bounds and none on Cu or Ni, it was off by 264 K (51%; +264 K), or 135 K (26%; +84 K) with graphite, against 66 K. Those figures count as 650 °C the 2 that didn't grow below that, and the 7 that didn't decompose (1 with graphite)."], "members": [{"member": "NiSi(010)", "note": "None up to 923 K in rev-vdW-DF2 and RPBE. Any metal from the precursor by itself grows at this compound face's rates, though it would soon cover the face, so such growth may be false. The precursor's carbon has no sink in the model's main runs, so any that stays shuts the face, and limits the growth by assumption. A lack of deposition by the precursor alone, or a window's upper end, is therefore no sign that it's stable. Only bare C atoms and chains become graphite, so any other fragments can jam the face, and delay that by over 100 K. Each functional takes free Ni(tmeda)Cl2 at its own lowest spin, with 0 unpaired electrons in rev-vdW-DF2, but 2 in r²SCAN+rVV10 and 2 in RPBE. On the face they all began from rev-vdW-DF2's spin, so one that favours another may bind it too weakly, by up to several tenths of an eV. Near or below the simulated amounts of Ni*, DFT's layers rebuild the face or react, so their saturation is unsure, and a real face may go on reacting.", "optB88-vdW": 723.0}, {"member": "NiSi(111)", "note": "None up to 923 K in rev-vdW-DF2, r²SCAN+rVV10, optB88-vdW and RPBE. Any metal from the precursor by itself grows at this compound face's rates, though it would soon cover the face, so such growth may be false. The precursor's carbon has no sink in the model's main runs, so any that stays shuts the face, and limits the growth by assumption. A lack of deposition by the precursor alone, or a window's upper end, is therefore no sign that it's stable. In the other limit, if its carbon can also become graphite with no barrier, which may be too easy, the precursor alone first goes on depositing at 650 °C in rev-vdW-DF2. Only bare C atoms and chains become graphite, so any other fragments can jam the face, and delay that by over 100 K. Each functional takes free Ni(tmeda)Cl2 at its own lowest spin, with 0 unpaired electrons in rev-vdW-DF2, but 2 in r²SCAN+rVV10 and 2 in RPBE. On the face they all began from rev-vdW-DF2's spin, so one that favours another may bind it too weakly, by up to several tenths of an eV."}, {"member": "NiSi₂(111)", "note": "None up to 923 K in rev-vdW-DF2, r²SCAN+rVV10 and optB88-vdW. Any metal from the precursor by itself grows at this compound face's rates, though it would soon cover the face, so such growth may be false. The precursor's carbon has no sink in the model's main runs, so any that stays shuts the face, and limits the growth by assumption. A lack of deposition by the precursor alone, or a window's upper end, is therefore no sign that it's stable. In the other limit, if its carbon can also become graphite with no barrier, which may be too easy, the precursor alone first goes on depositing at 575 °C in rev-vdW-DF2. Only bare C atoms and chains become graphite, so any other fragments can jam the face, and delay that by over 100 K. Each functional takes free Ni(tmeda)Cl2 at its own lowest spin, with 0 unpaired electrons in rev-vdW-DF2, but 2 in r²SCAN+rVV10 and 2 in RPBE. On the face they all began from rev-vdW-DF2's spin, so one that favours another may bind it too weakly, by up to several tenths of an eV. Near or below the simulated amounts of Ni* and Cl*, DFT's layers rebuild the face or react, so their saturation is unsure, and a real face may go on reacting.", "RPBE": 923.0}, {"member": "δ-Ni₂Si(100)", "note": "None up to 923 K in RPBE. Any metal from the precursor by itself grows at this compound face's rates, though it would soon cover the face, so such growth may be false. The precursor's carbon has no sink in the model's main runs, so any that stays shuts the face, and limits the growth by assumption. A lack of deposition by the precursor alone, or a window's upper end, is therefore no sign that it's stable. In the other limit, if its carbon can also become graphite with no barrier, which may be too easy, the precursor alone first goes on depositing at 350 °C in rev-vdW-DF2. Only bare C atoms and chains become graphite, so any other fragments can jam the face, and delay that by over 100 K. NiCl2 leaves as fast as its vapour pressure in the model allows at 350 to 375 °C in r²SCAN+rVV10. That rate is an upper bound, and the pressure can be several powers of ten off, so any etching, onset or end of growth there is unsure. Each functional takes free Ni(tmeda)Cl2 at its own lowest spin, with 0 unpaired electrons in rev-vdW-DF2, but 2 in r²SCAN+rVV10 and 2 in RPBE. On the face they all began from rev-vdW-DF2's spin, so one that favours another may bind it too weakly, by up to several tenths of an eV.", "r²SCAN+rVV10": 598.0, "optB88-vdW": 648.0}]}, {"quantity": "the lowest temperature at which the precursor by itself goes on depositing if its carbon can also become graphite with no barrier, in K", "methods_and_checks": ["Our own mean-field simulations of thermal ALD on one face of the film, every 25 °C from 50 to 650 °C, with rate constants from plane-wave DFT: rev-vdW-DF2's structures and vibrations, and each functional's single points. Doses are 10 Pa of the precursor for 2 s and 100 Pa of each co-reactant for 10 s. optB88-vdW is close kin to rev-vdW-DF2, and RPBE has no dispersion, which can give a molecule a false barrier to landing. The model has only the film's own surface and buries free carbon only where a quantity says so, so it can miss the decomposition that ends a real window. It assumes that by-products never return, so that an uphill cycle can run, that a dose of Si or B limits itself, and that just one layer of a compound film can react in a cycle, and mixes freely. It also assumes that H and a co-reactant's own species don't crowd the precursor's, though in DFT's layers they do. Many windows rest on that, so a note gives rev-vdW-DF2's value with shared crowding where it differs. Each cycle has its own list of steps, whose choice can change a carbon-bearing precursor's growth hundreds of times, and decide whether there is any. A full layer can jam, since a step's products need their whole size in it, which can give a false lack of growth. Growth can be very sensitive to those sizes: making one residue 7% smaller cut one cycle's a hundredfold, and giving fragments that differ only in H their own sizes, in place of one, moved some onsets by over 200 K, in several functionals alike. Growth counts as the film's where it's near its composition, the precursor doesn't go on depositing with its residues, and no one foreign solid stays favoured, with over one atom a nm² of its foreign elements on the face, through all the doses (in unlimited growth, the precursor's) of the last cycle, or of most of the last ones where they swing. One usually is after some dose, so a real film may be impure. Growth doesn't count as self-limited where a longer dose of the precursor, or of a co-reactant with Al or Zn, was found to raise the deposit steeply, to several layers. All four functionals put every checked deposition from a halide, a carbonyl or RuO4 too far uphill, by about half of its enthalpy's mean size, so a lack of growth, or etching, may be false even where they agree. This model missed our pass mark against published processes (70% of each outcome right, and temperatures within 50 K, better than guessing their median and 75% in order). So did an earlier version, whose cases guided its changes. It ran at its own doses, on flat faces, and is fitted to no case, but wasn't built blind to any. Growth counted, self-limited or not, at any temperature that the paper tried, unless one foreign solid stayed favoured. The figures are rev-vdW-DF2's. Its new cases are too few for a pass. Of 6 processes that grew the metal, it grew it in 3, but all of those are just old cases with one more dose. In 6 that grew an oxide or a nitride, it grew no metal, but nothing else either. For 7 precursors, its temperatures of decomposition were a mean 219 K from the published ones (42% of the absolute temperature; +162 K with its sign), or 120 K (23%; +40 K) if their carbon can become graphite, against 85 K for guessing their median. Many of the published ones are only upper bounds, and one is disputed. On the old cases, which are no test of the changes, it grew the metal in 19 of the 24 that did (RPBE in 4, and rev-vdW-DF2 in 2 if every adsorbate crowds every other), and wrongly in 3 of the 11 that didn't. It was off by 78 K (16%; +58 K) in 18 lowest reported temperatures of growth, against 47 K for guessing, and by 267 K (50%; +255 K) in 8 of decomposition, or 126 K (24%; +37 K) with graphite, against 86 K. Temperatures outside 50 to 650 °C count as those ends, and without graphite 9 of the 15 precursors didn't decompose below 650 °C. Most of the processes that grew the metal burn the ligands of Ru, Rh or Ir, and none confirms the model's growth from a chloride, or of a silicide or an aluminide. The model also missed our pass mark on published processes for Co, Cu, Ni, Pt, W and four nitrides, with no silicide or aluminide among them. They were listed beforehand, but the model was then changed after runs on closely related cycles, and a few weren't calculated. In rev-vdW-DF2 it grew the metal in 13 of 15 that did (7 if every adsorbate crowds every other, and 4 in RPBE), though two of those were only a Cu precursor's own decomposition. The count stayed at 13 until more of nitrogen's steps were added, which made it 14, but that came after these results had been seen, so the gain is no test. It grew the metal in just 2 of 12 more that had been set aside as poorer tests. It grew a conducting nitride in 2 of 10 that did, and only from 450 °C. Of 28 that gave an oxide, another nitride or nothing, it wrongly grew the conductor in 11 (4 with that crowding), and nothing in 14. With O₂ or O₃ as the only co-reactant, all 12 processes of Co, Cu, Ni and W really gave oxides, but it gave the metal in 7. It was off by a mean 122 K (23% of the absolute temperature; +89 K with its sign) in 11 lowest reported temperatures of growth, most of all on the nitrides, against 79 K for guessing their median. In 11 temperatures of decomposition, many only bounds and none on Cu or Ni, it was off by 264 K (51%; +264 K), or 135 K (26%; +84 K) with graphite, against 66 K. Those figures count as 650 °C the 2 that didn't grow below that, and the 7 that didn't decompose (1 with graphite)."], "members": [{"member": "NiSi(010)", "note": "Any metal from the precursor by itself grows at this compound face's rates, though it would soon cover the face, so such growth may be false. The precursor's carbon has no sink in the model's main runs, so any that stays shuts the face, and limits the growth by assumption. A lack of deposition by the precursor alone, or a window's upper end, is therefore no sign that it's stable. Only bare C atoms and chains become graphite, so any other fragments can jam the face, and delay that by over 100 K. Each functional takes free Ni(tmeda)Cl2 at its own lowest spin, with 0 unpaired electrons in rev-vdW-DF2, but 2 in r²SCAN+rVV10 and 2 in RPBE. On the face they all began from rev-vdW-DF2's spin, so one that favours another may bind it too weakly, by up to several tenths of an eV. Near or below the simulated amounts of Ni*, DFT's layers rebuild the face or react, so their saturation is unsure, and a real face may go on reacting."}, {"member": "NiSi(111)", "note": "No temperature can be given in r²SCAN+rVV10. With shared crowding, 898 K. Any metal from the precursor by itself grows at this compound face's rates, though it would soon cover the face, so such growth may be false. The precursor's carbon has no sink in the model's main runs, so any that stays shuts the face, and limits the growth by assumption. A lack of deposition by the precursor alone, or a window's upper end, is therefore no sign that it's stable. In the other limit, if its carbon can also become graphite with no barrier, which may be too easy, the precursor alone first goes on depositing at 650 °C in rev-vdW-DF2. Only bare C atoms and chains become graphite, so any other fragments can jam the face, and delay that by over 100 K. Each functional takes free Ni(tmeda)Cl2 at its own lowest spin, with 0 unpaired electrons in rev-vdW-DF2, but 2 in r²SCAN+rVV10 and 2 in RPBE. On the face they all began from rev-vdW-DF2's spin, so one that favours another may bind it too weakly, by up to several tenths of an eV.", "rev-vdW-DF2": 923.0, "optB88-vdW": 898.0, "RPBE": 848.0}, {"member": "NiSi₂(111)", "note": "With shared crowding, 898 K. Any metal from the precursor by itself grows at this compound face's rates, though it would soon cover the face, so such growth may be false. The precursor's carbon has no sink in the model's main runs, so any that stays shuts the face, and limits the growth by assumption. A lack of deposition by the precursor alone, or a window's upper end, is therefore no sign that it's stable. In the other limit, if its carbon can also become graphite with no barrier, which may be too easy, the precursor alone first goes on depositing at 575 °C in rev-vdW-DF2. Only bare C atoms and chains become graphite, so any other fragments can jam the face, and delay that by over 100 K. Each functional takes free Ni(tmeda)Cl2 at its own lowest spin, with 0 unpaired electrons in rev-vdW-DF2, but 2 in r²SCAN+rVV10 and 2 in RPBE. On the face they all began from rev-vdW-DF2's spin, so one that favours another may bind it too weakly, by up to several tenths of an eV. Near or below the simulated amounts of Ni* and Cl*, DFT's layers rebuild the face or react, so their saturation is unsure, and a real face may go on reacting.", "rev-vdW-DF2": 848.0, "r²SCAN+rVV10": 848.0, "optB88-vdW": 848.0, "RPBE": 723.0}, {"member": "δ-Ni₂Si(100)", "note": "With shared crowding, 673 K. Any metal from the precursor by itself grows at this compound face's rates, though it would soon cover the face, so such growth may be false. The precursor's carbon has no sink in the model's main runs, so any that stays shuts the face, and limits the growth by assumption. A lack of deposition by the precursor alone, or a window's upper end, is therefore no sign that it's stable. In the other limit, if its carbon can also become graphite with no barrier, which may be too easy, the precursor alone first goes on depositing at 350 °C in rev-vdW-DF2. Only bare C atoms and chains become graphite, so any other fragments can jam the face, and delay that by over 100 K. NiCl2 leaves as fast as its vapour pressure in the model allows at 350 to 375 °C in r²SCAN+rVV10. That rate is an upper bound, and the pressure can be several powers of ten off, so any etching, onset or end of growth there is unsure. Each functional takes free Ni(tmeda)Cl2 at its own lowest spin, with 0 unpaired electrons in rev-vdW-DF2, but 2 in r²SCAN+rVV10 and 2 in RPBE. On the face they all began from rev-vdW-DF2's spin, so one that favours another may bind it too weakly, by up to several tenths of an eV.", "rev-vdW-DF2": 623.0, "r²SCAN+rVV10": 723.0, "optB88-vdW": 673.0, "RPBE": 848.0}]}, {"quantity": "the width of the film's window of self-limited growth up to 400 °C, in K (25 for each temperature in it)", "methods_and_checks": ["Our own mean-field simulations of thermal ALD on one face of the film, every 25 °C from 50 to 650 °C, with rate constants from plane-wave DFT: rev-vdW-DF2's structures and vibrations, and each functional's single points. Doses are 10 Pa of the precursor for 2 s and 100 Pa of each co-reactant for 10 s. optB88-vdW is close kin to rev-vdW-DF2, and RPBE has no dispersion, which can give a molecule a false barrier to landing. The model has only the film's own surface and buries free carbon only where a quantity says so, so it can miss the decomposition that ends a real window. It assumes that by-products never return, so that an uphill cycle can run, that a dose of Si or B limits itself, and that just one layer of a compound film can react in a cycle, and mixes freely. It also assumes that H and a co-reactant's own species don't crowd the precursor's, though in DFT's layers they do. Many windows rest on that, so a note gives rev-vdW-DF2's value with shared crowding where it differs. Each cycle has its own list of steps, whose choice can change a carbon-bearing precursor's growth hundreds of times, and decide whether there is any. A full layer can jam, since a step's products need their whole size in it, which can give a false lack of growth. Growth can be very sensitive to those sizes: making one residue 7% smaller cut one cycle's a hundredfold, and giving fragments that differ only in H their own sizes, in place of one, moved some onsets by over 200 K, in several functionals alike. Growth counts as the film's where it's near its composition, the precursor doesn't go on depositing with its residues, and no one foreign solid stays favoured, with over one atom a nm² of its foreign elements on the face, through all the doses (in unlimited growth, the precursor's) of the last cycle, or of most of the last ones where they swing. One usually is after some dose, so a real film may be impure. Growth doesn't count as self-limited where a longer dose of the precursor, or of a co-reactant with Al or Zn, was found to raise the deposit steeply, to several layers. All four functionals put every checked deposition from a halide, a carbonyl or RuO4 too far uphill, by about half of its enthalpy's mean size, so a lack of growth, or etching, may be false even where they agree. This model missed our pass mark against published processes (70% of each outcome right, and temperatures within 50 K, better than guessing their median and 75% in order). So did an earlier version, whose cases guided its changes. It ran at its own doses, on flat faces, and is fitted to no case, but wasn't built blind to any. Growth counted, self-limited or not, at any temperature that the paper tried, unless one foreign solid stayed favoured. The figures are rev-vdW-DF2's. Its new cases are too few for a pass. Of 6 processes that grew the metal, it grew it in 3, but all of those are just old cases with one more dose. In 6 that grew an oxide or a nitride, it grew no metal, but nothing else either. For 7 precursors, its temperatures of decomposition were a mean 219 K from the published ones (42% of the absolute temperature; +162 K with its sign), or 120 K (23%; +40 K) if their carbon can become graphite, against 85 K for guessing their median. Many of the published ones are only upper bounds, and one is disputed. On the old cases, which are no test of the changes, it grew the metal in 19 of the 24 that did (RPBE in 4, and rev-vdW-DF2 in 2 if every adsorbate crowds every other), and wrongly in 3 of the 11 that didn't. It was off by 78 K (16%; +58 K) in 18 lowest reported temperatures of growth, against 47 K for guessing, and by 267 K (50%; +255 K) in 8 of decomposition, or 126 K (24%; +37 K) with graphite, against 86 K. Temperatures outside 50 to 650 °C count as those ends, and without graphite 9 of the 15 precursors didn't decompose below 650 °C. Most of the processes that grew the metal burn the ligands of Ru, Rh or Ir, and none confirms the model's growth from a chloride, or of a silicide or an aluminide. The model also missed our pass mark on published processes for Co, Cu, Ni, Pt, W and four nitrides, with no silicide or aluminide among them. They were listed beforehand, but the model was then changed after runs on closely related cycles, and a few weren't calculated. In rev-vdW-DF2 it grew the metal in 13 of 15 that did (7 if every adsorbate crowds every other, and 4 in RPBE), though two of those were only a Cu precursor's own decomposition. The count stayed at 13 until more of nitrogen's steps were added, which made it 14, but that came after these results had been seen, so the gain is no test. It grew the metal in just 2 of 12 more that had been set aside as poorer tests. It grew a conducting nitride in 2 of 10 that did, and only from 450 °C. Of 28 that gave an oxide, another nitride or nothing, it wrongly grew the conductor in 11 (4 with that crowding), and nothing in 14. With O₂ or O₃ as the only co-reactant, all 12 processes of Co, Cu, Ni and W really gave oxides, but it gave the metal in 7. It was off by a mean 122 K (23% of the absolute temperature; +89 K with its sign) in 11 lowest reported temperatures of growth, most of all on the nitrides, against 79 K for guessing their median. In 11 temperatures of decomposition, many only bounds and none on Cu or Ni, it was off by 264 K (51%; +264 K), or 135 K (26%; +84 K) with graphite, against 66 K. Those figures count as 650 °C the 2 that didn't grow below that, and the 7 that didn't decompose (1 with graphite)."], "members": [{"member": "NiSi(010)", "note": "At 175 and 250 °C in RPBE the deposit's ratio of Si to Ni is over an eighth off 1, so some or all of it is another silicide or the metal, though it counts as NiSi. Any metal from the precursor by itself grows at this compound face's rates, though it would soon cover the face, so such growth may be false. The precursor's carbon has no sink in the model's main runs, so any that stays shuts the face, and limits the growth by assumption. A lack of deposition by the precursor alone, or a window's upper end, is therefore no sign that it's stable. Only bare C atoms and chains become graphite, so any other fragments can jam the face, and delay that by over 100 K. Each functional takes free Ni(tmeda)Cl2 at its own lowest spin, with 0 unpaired electrons in rev-vdW-DF2, but 2 in r²SCAN+rVV10 and 2 in RPBE. On the face they all began from rev-vdW-DF2's spin, so one that favours another may bind it too weakly, by up to several tenths of an eV. In rev-vdW-DF2 at 50 to 400 °C a dose converts or removes nearly all of the main solid in the one layer within reach, so with a deeper reach it might go on. Near or below the simulated amounts of Ni*, DFT's layers rebuild the face or react, so their saturation is unsure, and a real face may go on reacting.", "rev-vdW-DF2": 0.0, "r²SCAN+rVV10": 0.0, "optB88-vdW": 0.0, "RPBE": 100.0}, {"member": "NiSi(111)", "note": "With shared crowding, 0 K. Any metal from the precursor by itself grows at this compound face's rates, though it would soon cover the face, so such growth may be false. The precursor's carbon has no sink in the model's main runs, so any that stays shuts the face, and limits the growth by assumption. A lack of deposition by the precursor alone, or a window's upper end, is therefore no sign that it's stable. In the other limit, if its carbon can also become graphite with no barrier, which may be too easy, the precursor alone first goes on depositing at 650 °C in rev-vdW-DF2. Only bare C atoms and chains become graphite, so any other fragments can jam the face, and delay that by over 100 K. Each functional takes free Ni(tmeda)Cl2 at its own lowest spin, with 0 unpaired electrons in rev-vdW-DF2, but 2 in r²SCAN+rVV10 and 2 in RPBE. On the face they all began from rev-vdW-DF2's spin, so one that favours another may bind it too weakly, by up to several tenths of an eV. At 200 °C in rev-vdW-DF2; 225 °C in optB88-vdW the cycles don't settle, but swing, and their mean is given. Such swings need the model's uniform layer, and may not be real. In rev-vdW-DF2 at 300 to 400 °C a dose converts or removes nearly all of the main solid in the one layer within reach, so with a deeper reach it might go on.", "rev-vdW-DF2": 125.0, "r²SCAN+rVV10": 50.0, "optB88-vdW": 125.0, "RPBE": 0.0}, {"member": "NiSi₂(111)", "note": "With shared crowding, 25 K. Any metal from the precursor by itself grows at this compound face's rates, though it would soon cover the face, so such growth may be false. The precursor's carbon has no sink in the model's main runs, so any that stays shuts the face, and limits the growth by assumption. A lack of deposition by the precursor alone, or a window's upper end, is therefore no sign that it's stable. In the other limit, if its carbon can also become graphite with no barrier, which may be too easy, the precursor alone first goes on depositing at 575 °C in rev-vdW-DF2. Only bare C atoms and chains become graphite, so any other fragments can jam the face, and delay that by over 100 K. Each functional takes free Ni(tmeda)Cl2 at its own lowest spin, with 0 unpaired electrons in rev-vdW-DF2, but 2 in r²SCAN+rVV10 and 2 in RPBE. On the face they all began from rev-vdW-DF2's spin, so one that favours another may bind it too weakly, by up to several tenths of an eV. In rev-vdW-DF2 at 200 to 400 °C a dose converts or removes nearly all of the main solid in the one layer within reach, so with a deeper reach it might go on. Near or below the simulated amounts of Ni* and Cl*, DFT's layers rebuild the face or react, so their saturation is unsure, and a real face may go on reacting.", "rev-vdW-DF2": 175.0, "r²SCAN+rVV10": 100.0, "optB88-vdW": 175.0, "RPBE": 0.0}, {"member": "δ-Ni₂Si(100)", "note": "With shared crowding, 100 K. Any metal from the precursor by itself grows at this compound face's rates, though it would soon cover the face, so such growth may be false. The precursor's carbon has no sink in the model's main runs, so any that stays shuts the face, and limits the growth by assumption. A lack of deposition by the precursor alone, or a window's upper end, is therefore no sign that it's stable. In the other limit, if its carbon can also become graphite with no barrier, which may be too easy, the precursor alone first goes on depositing at 350 °C in rev-vdW-DF2. Only bare C atoms and chains become graphite, so any other fragments can jam the face, and delay that by over 100 K. NiCl2 leaves as fast as its vapour pressure in the model allows at 350 to 375 °C in r²SCAN+rVV10. That rate is an upper bound, and the pressure can be several powers of ten off, so any etching, onset or end of growth there is unsure. Each functional takes free Ni(tmeda)Cl2 at its own lowest spin, with 0 unpaired electrons in rev-vdW-DF2, but 2 in r²SCAN+rVV10 and 2 in RPBE. On the face they all began from rev-vdW-DF2's spin, so one that favours another may bind it too weakly, by up to several tenths of an eV. In rev-vdW-DF2 at 50 to 400 °C a dose converts or removes nearly all of the main solid in the one layer within reach, so with a deeper reach it might go on. Near or below the simulated amounts of Si*, DFT's layers rebuild the face or react, so their saturation is unsure, and a real face may go on reacting.", "rev-vdW-DF2": 0.0, "r²SCAN+rVV10": 0.0, "optB88-vdW": 0.0, "RPBE": 0.0}], "agreement": {"margin": 25.0, "all methods but RPBE": {"on_each_member's_sign": {"agree": 2, "disagree": 0, "too_close_to_tell": 2}, "on_each_pair's_order": {"agree": 5, "disagree": 0, "too_close_to_tell": 1}}, "all methods": {"on_each_member's_sign": {"agree": 0, "disagree": 0, "too_close_to_tell": 4}, "on_each_pair's_order": {"agree": 0, "disagree": 2, "too_close_to_tell": 4}}, "r²SCAN+rVV10 against rev-vdW-DF2": {"on_each_member's_sign": {"agree": 2, "disagree": 0, "too_close_to_tell": 2}, "on_each_pair's_order": {"agree": 5, "disagree": 0, "too_close_to_tell": 1}, "mean_difference": -37.5, "mean_absolute_difference_as_percent_of_the_mean_size": 50.0, "mean_absolute_difference_in_changes_between_members_as_percent_of_their_mean_size": 46.2}, "optB88-vdW against rev-vdW-DF2": {"on_each_member's_sign": {"agree": 2, "disagree": 0, "too_close_to_tell": 2}, "on_each_pair's_order": {"agree": 5, "disagree": 0, "too_close_to_tell": 1}, "mean_difference": 0.0, "mean_absolute_difference_as_percent_of_the_mean_size": 0.0, "mean_absolute_difference_in_changes_between_members_as_percent_of_their_mean_size": 0.0}, "RPBE against rev-vdW-DF2": {"on_each_member's_sign": {"agree": 0, "disagree": 0, "too_close_to_tell": 4}, "on_each_pair's_order": {"agree": 0, "disagree": 2, "too_close_to_tell": 4}, "mean_difference": -50.0, "mean_absolute_difference_as_percent_of_the_mean_size": 133.3, "mean_absolute_difference_in_changes_between_members_as_percent_of_their_mean_size": 146.2}}}]}